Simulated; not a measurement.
{"formula": "Zn4B6O12Te", "space_group": "I-43m", "property": "elastic stiffness", "method": {"name": "r²SCAN, from the stresses under strains of about 1% with the atoms relaxed, at 0 K", "program": "dft", "known_error": "In our tests of r²SCAN on semiconductors and insulators without moments, the bulk modulus was typically 6% from the measured one (167 crystals), and the shear modulus 4%, mostly too high (57)."}, "notes": ["The constants are the independent ones, in Voigt's notation.", "The first three moduli are a polycrystal's, as Hill's means of Reuss's and Voigt's bounds, and they give the sound speeds and the Debye temperature. The hydrostatic bulk modulus is a single crystal's, in the limit of zero pressure. The minimum conductivity is Cahill's estimate of what vibrations alone would carry in the same solid fully disordered, at high temperature, and isn't the crystal's.", "An elastically stable crystal can still have unstable vibrations.", "The values leave out spin–orbit coupling.", "The remaining notes are on the crystal's structure and ground state.", "The gap in r²SCAN is typically 20 to 30% too narrow, by our tests.", "With spin–orbit coupling a gap in r²SCAN is usually too narrow, so it needn't be nearer the real one than the gap without."], "values": {"bulk_modulus_GPa": 190, "shear_modulus_GPa": 87.9, "young_modulus_GPa": 228, "poisson_ratio": 0.3, "elastically_stable": true, "elastic_constants_GPa": {"C11": 288, "C12": 140, "C44": 98.8}, "density_g_per_cm3": 4.61, "hydrostatic_bulk_modulus_GPa": 190, "bulk_modulus_bounds_GPa": [190, 190], "shear_modulus_bounds_GPa": [87.1, 88.8], "universal_anisotropy_index": 0.1, "bulk_over_shear_modulus": 2.16, "young_moduli_along_x_y_z_GPa": [196, 196, 196], "linear_compressibilities_along_x_y_z_per_TPa": [1.76, 1.76, 1.76], "longitudinal_sound_speed_km_per_s": 8.16, "transverse_sound_speed_km_per_s": 4.37, "mean_sound_speed_km_per_s": 4.88, "debye_temperature_K": 672, "minimum_lattice_thermal_conductivity_W_per_m_K": 2.0}, "structure": {"cell": {"a": 7.751}, "sites": [["Zn", "8c", 0.1872, 0.1872, 0.1872], ["B", "12d", 0.25, 0.5, 0], ["O", "24g", 0.145, 0.145, 0.4334], ["Te", "2a", 0, 0, 0]], "relaxed_in": "r²SCAN", "starting_structure": "a guess, made by putting other elements into another crystal's structure, and relaxing or resizing it with learned potentials"}, "ground_state": {"method": "r²SCAN", "program": "dft", "energy_above_hull_meV_per_atom": 1, "magnetic_order": "none"}, "run_times": {"this_property": ["r²SCAN relaxation in a fixed cell for the elastic constants, 3 runs (23 atoms, 5×5×5 k-mesh): from 10 s (3 steps) to 21 s (5 steps) on 16 vCPUs (AMD EPYC), summing to 52 s."]}}